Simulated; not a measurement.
{"property": "how strain changes a point defect's energies", "host": "4H-SiC", "formula": "SiC", "defect": "an interstitial Ag", "symbol": "Ag_i", "method": "Plane-wave PAW DFT, in a supercell of 160 sites with one k-point away from Γ, Gaussian smearing of 0.01 eV and no symmetry, at 0 K and without vibrations, dispersion or spin–orbit coupling. Each charge starts from its own lowest site, structure and spin, which a search of many sites, rebonded shapes and random moves had found in r²SCAN and HSE06, without strain. HSE06 relaxed the atoms to 0.005 eV/Å without strain, and to 0.01 at each strain of the series. DD-r²SCAN and r²SCAN each moved the atoms again, without strain. Each method has its own lattice and elastic constants, and its cutoff's middle is 390 eV in HSE06, 450 eV in DD-r²SCAN and 450 eV in r²SCAN. DD-r²SCAN is a dielectric-dependent global hybrid on r²SCAN, whose 15.1% of exact exchange is the inverse of r²SCAN's optical permittivity. G₀W₀ gives only the slope of the host's gap, on r²SCAN's orbitals and lattice and among 6×6×2 k-points. Each relaxed cell was searched for lower electronic states. A strained one starts from the unstrained structure and magnetic order, so another form may come lower under strain. Dipoles come from the stress less the perfect supercell's, averaged over the defect's own symmetry. Charged formation energies have Kumagai and Oba's correction, with r²SCAN's static permittivity and its slope in the strain. Their dipoles take the band edge's own slope, in place of the program's estimated offset.", "known_error": "Against measurements, and as a share of their mean size, HSE06 missed the volumes of 12 dopants in Si, Ge, GaAs and diamond by 20% on average, the pressure shifts of 16 levels in Si, Ge, GaAs and InP by 19%, and the traceless dipoles of 6 defects in Si and diamond by 26%, with every clear sign right. Most of those levels' shifts are largely the band's own. No other host was checked, and so no oxide or nitride.", "definitions": "Strain and stress are positive in tension. The conventional cell's a lies along x and its b in the plane of x and y, and tensors are listed as xx, yy, zz, yz, xz and xy. The elastic dipole is minus the formation energy's slope in the strain, with the atoms' chemical potentials fixed. The relaxation volume is that energy's slope in the pressure, where 1 Å³ is 6.24 meV/GPa. It's the crystal's change of volume at a fixed number of sites. An atom's listed neighbours are only its nearest, and may leave out bonds that are over about a tenth longer. A charged defect's values depend on where its electrons go, and have the Fermi level tied to the valence band's top unless they name the conduction band. Where a strain splits either edge, dipoles and slopes take its mean, while the series takes the highest valence state and the lowest conduction one. Under biaxial strain the crystal is a film on the named plane with a free face, and under uniaxial stress a bar along the named direction with free sides, both by linear elasticity. The values hold only for the printed form and its copies under the host's symmetry. Any form on an unlike site or along an unlike bond (basal instead of along c, or the reverse) wasn't strained, though it can lie close in energy and have slopes of the other sign.", "notes": ["By the search it can also take the charge -1 and +2, at which it wasn't strained."], "host_crystal": {"space_group": "P6_3mc", "a_b_c_Å": {"HSE06": [3.073, 3.073, 10.056], "DD-r²SCAN": [3.069, 3.069, 10.048], "r²SCAN": [3.078, 3.078, 10.077]}, "volume_per_atom_Å3": {"HSE06": 10.28, "DD-r²SCAN": 10.25, "r²SCAN": 10.33}, "bulk_modulus_GPa": {"HSE06": 233, "DD-r²SCAN": 235, "r²SCAN": 227}, "elastic_constants_in_HSE06_GPa": {"C11": 528, "C12": 115, "C13": 58, "C33": 577, "C44": 171, "C66": 207}, "band_gap_eV": {"HSE06": 3.15, "DD-r²SCAN": 3.51, "r²SCAN": 2.61}, "gap_under_pressure_meV_per_GPa": {"HSE06": 2.4, "DD-r²SCAN": 3.0, "r²SCAN": 2.2, "G₀W₀": 4.4}, "dipole_to_add_per_unit_charge_for_the_conduction_band_in_HSE06_eV": [-2.6, -2.6, 6.7, 0.0, 0.0, 0.0]}, "states": [{"charge": 1, "net_spin_μB": 0, "structure_in_HSE06": {"point_group_within_0.1_Å": "3m", "in_words": "One Ag lies between the sites, with 3 C at 2.10 to 2.11 Å, 3 Si at 2.26 Å, 3 Si at 2.44 to 2.45 Å and 3 C at 2.50 to 2.51 Å.", "nearest_atoms_Å": ["Ag 0.00 0.00 0.00", "C 1.65 -0.94 0.91", "C -1.65 -0.95 0.91", "C 0.01 1.90 0.90", "Si 1.69 -0.96 -1.16", "Si -1.68 -0.97 -1.16", "Si 0.01 1.94 -1.16", "Si 0.01 -1.88 1.55", "Si -1.63 0.94 1.55", "Si 1.64 0.95 1.55", "C 0.01 -1.81 -1.73", "C -1.56 0.91 -1.72", "C 1.58 0.91 -1.73"]}, "Bader_charges_and_volumes_in_HSE06": "Ag +0.09 e and 11.6 Å³; the perfect host's C -2.86 e and 16.3 Å³; the perfect host's Si +2.86 e and 4.3 Å³", "elastic_dipole_eV": {"HSE06": [29.2, 29.2, 21.9, 0.0, 0.0, 0.0], "DD-r²SCAN": [29.7, 29.7, 22.5, 0.0, 0.0, 0.0], "r²SCAN": [29.4, 29.4, 22.4, 0.0, 0.0, 0.0]}, "relaxation_volume_Å3": {"HSE06": 18.4, "DD-r²SCAN": 18.6, "r²SCAN": 19.1}, "relaxation_volume_with_the_Fermi_level_at_the_conduction_band_Å3": {"HSE06": 18.8, "DD-r²SCAN": 19.1, "r²SCAN": 19.4}, "slopes_of_the_formation_energy": {"meV_per_%_of_biaxial_strain": {"(0 0 1)": {"HSE06": -540, "DD-r²SCAN": -552, "r²SCAN": -548}}, "meV_per_%_of_strain_under_uniaxial_stress": {"[1 0 0]": {"HSE06": -213, "DD-r²SCAN": -220, "r²SCAN": -219}}}}], "agreement_of_the_methods": "Each of the defect's volumes and slopes has 3 methods. Of the 4 that aren't close to zero, they agree on every sign, and their range is a median 3% of the largest size.", "series_in_HSE06": {"hydrostatic_pressure": {"volume_change_%": [-1.5, 0.0, 1.5], "pressure_GPa": [3.6, 0.0, -3.38], "band_gap_eV": [3.154, 3.146, 3.137], "charge_+1": {"change_in_formation_energy_meV": [408, 0, -393], "the_same_at_the_conduction_band_meV": [416, 0, -402], "mean_distance_from_Ag_to_its_3_nearest_C_Å": [2.098, 2.107, 2.115]}}, "biaxial_strain_on_(0 0 1)": {"strain_%": [-2.0, -1.0, 0.0, 1.0, 2.0], "stress_GPa": [-13.71, -6.58, 0.0, 6.06, 11.62], "volume_change_per_unit_strain": 1.8, "band_gap_eV": [2.986, 3.073, 3.146, 3.145, 3.042], "rise_of_the_valence_top_beyond_its_mean_slope_meV": [14, 3, 0, 62, 158], "charge_+1": {"change_in_formation_energy_meV": [1116, 549, 0, -472, -898], "the_same_at_the_conduction_band_meV": [957, 476, 0, -473, -1001], "mean_distance_from_Ag_to_its_3_nearest_C_Å": [2.087, 2.097, 2.107, 2.116, 2.124]}}, "uniaxial_stress_along_[1 0 0]": {"strain_%": [-1.0, 0.0, 1.0], "stress_GPa": [-5.12, 0.0, 4.87], "volume_change_per_unit_strain": 0.71, "band_gap_eV": [3.04, 3.146, 3.068], "rise_of_the_valence_top_beyond_its_mean_slope_meV": [55, 0, 50], "charge_+1": {"change_in_formation_energy_meV": [266, 0, -166], "the_same_at_the_conduction_band_meV": [160, 0, -244], "mean_distance_from_Ag_to_its_3_nearest_C_Å": [2.103, 2.107, 2.111]}}}, "run_times": ["HSE06 relaxation and search for lower states of the perfect supercell, in the DFT code (160 atoms): 23 s on one H100.", "HSE06 relaxation and search for lower states, in the DFT code (161 atoms): 22 s on one H200.", "HSE06 relaxations and searches for lower states under strain of the perfect supercell, in the DFT code, 3 runs (160 atoms): 32 to 58 s each on one H200.", "HSE06 relaxations and searches for lower states under strain, in the DFT code (161 atoms): 118 s on one H200.", "DD-r²SCAN relaxation and search for lower states of the perfect supercell, in the DFT code (160 atoms): 25 s on one H200.", "DD-r²SCAN relaxation and search for lower states, in the DFT code (161 atoms): 25 s on one H200.", "r²SCAN relaxation and search for lower states of the perfect supercell, in the DFT code (160 atoms): 68 s on 8 vCPUs (AMD EPYC).", "r²SCAN relaxation and search for lower states, in the DFT code (161 atoms): 69 s on 8 vCPUs (AMD EPYC)."]}